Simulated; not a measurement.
{"formula": "LaNiPdSn2", "space_group": "P4/nmm", "property": "Bader charges", "method": {"name": "r²SCAN, with Bader's analysis of the density", "program": "our DFT code", "known_error": "In our tests on over 100 crystals, our DFT code's and VASP's mean charges of an element differed by 0.01 e in the median, and by about 0.3 e at most, in perchlorates, where our DFT code's match a calculation with all the electrons."}, "notes": ["Sites are numbered by element in the order of the structure's list, and are given only where an element's atoms differ by 0.05 e or more.", "A Bader charge is not an oxidation state: in a salt it's usually smaller, and in an alloy it also counts how the atoms share the space.", "Our own script averages the atoms' charges, and gives any maximum of the density on a bond between two like atoms of a non-metal or metalloid to those atoms.", "Electrons between the atoms, as in an electride, count as an atom's unless the density has a maximum there.", "The values leave out spin–orbit coupling."], "structure": {"origin_choice": 2, "cell": {"a": 4.546, "c": 10.326}, "sites": [["La", "2c", 0.25, 0.25, 0.2488], ["Ni", "2c", 0.25, 0.25, 0.6183], ["Pd", "2a", 0.75, 0.25, 0], ["Sn", "2b", 0.75, 0.25, 0.5], ["Sn", "2c", 0.25, 0.25, 0.8611]], "relaxed_in": "r²SCAN", "starting_structure": "a guess, made by putting other elements into another crystal's structure, and relaxing or resizing it with learned potentials"}, "values": {"mean_charges_e": {"La": 1.55, "Ni": -0.67, "Pd": -0.78, "Sn": -0.05}, "charges_of_unlike_sites_e": {"Sn1": -0.1, "Sn2": 0.0}, "mean_basin_volumes_Å3": {"La": 22.7, "Ni": 17.1, "Pd": 21.4, "Sn": 22.8}}, "ground_state": {"method": "r²SCAN", "program": "our DFT code", "energy_above_hull_meV_per_atom": 0, "magnetic_order": "none"}, "run_times": {"this_property": ["Our DFT code, r²SCAN single point with Bader charges (10 atoms, 432 k-points): 18 s on 4 vCPUs (AMD EPYC)."]}}